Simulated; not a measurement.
{"material": "R-3c AlF₃(0001) on P6₃/mmc BaAgSb(0001)", "family": "junctions of semiconductors and insulators", "design": {"substrate": "BaAgSb", "film": "AlF3", "fit": 1}, "method": "One abrupt interface between two stoichiometric slabs in vacuum, at 0 K, with the film strained to the substrate. Indices are on the axes of each space group's standard setting. Each crystal was relaxed beforehand in r²SCAN+rVV10 in VASP. The learned potential PET-MAD ranked its faces and endings, and with D3 chose the arrangement, and but for magnetic metals and some other magnets set the film's thinning and inner displacements and each slab's far face, which DFT holds as they are. r²SCAN+rVV10 in our DFT code (PAW, 480 eV, dipole correction) relaxed up to 6 Å on each side of the interface, and the same atoms of each slab alone, for up to three pairs of endings. The values are those of the pair with the highest work of separation less the cost of its two cuts, which is the potential's less what the bare slabs gain in DFT. Band edges are those of the unstrained bulk crystals in HSE06, plus any spin–orbit shift from r²SCAN in VASP, lined up by the atoms' potentials in each slab's middle, and followed to the interface along any field there.", "check_against_measurements": {"summary": "The valence offsets were compared with published measurements on 103 pairs, whatever face was measured, and the conduction offsets on 40, many of them derived from measured gaps. They were 0.91 and 0.93 eV off (root mean square). Half of the valence offsets were within 0.38 eV, but 19 missed by over 1 eV, and the worst by 3.9 eV. Sorted afterwards, those with a face that is said to be made neutral by a partly filled plane, or with a warning of a field, did no better than predicting no change, and those with a gap of over 6 eV were about 1.2 eV off. The work and the dipole are unchecked. About a fifth of the library was added after this comparison: most of its magnets, ordered alloys and semimetals, every crystal of over 24 atoms, and those with Pr, Nd or a noble gas.", "properties": {"valence offset": {"bar": "missed, with a mean error in a change of 0.92 eV, against a bar of 0.35 and 1.76 for predicting no change", "least_change_taken_as_resolved": "0.95 eV"}, "conduction offset": {"bar": "missed, with a mean error in a change of 0.70 eV, against a bar of 0.35 and 1.42 for predicting no change", "least_change_taken_as_resolved": "0.95 eV"}}}, "known_limit": "Our DFT code often warns that a k-mesh, which is shifted off Γ, lacks the crystal's symmetry. For 107 bulk crystals with that warning, the HSE06 gaps were within 0.1 eV of VASP's. Its effect on the slabs is untested.", "warnings": ["Nothing tests how far the two crystals would react in time, or whether this interface could be grown. Other faces, endings or oxygen contents can give very different values."], "caution": "Some of these results are doubtful; see the notes after them.", "substrate": {"formula": "BaAgSb", "space_group": "P6_3/mmc", "lattice_lengths_A": [4.844, 4.844, 9.208], "face": "(0001)", "cells_in_the_ending": 2, "outer_planes_before_relaxing": "Ba, Ag₂Sb₂ at 2.3 Å", "on_the_relaxed_bare_face": "each element's outermost atom lies at a depth of 0.0 Å for Ba, 1.7 Å for Sb and 1.8 Å for Ag", "hse06_gap_eV": 0.35, "r2scan_rvv10_gap_without_spin_orbit_coupling_eV": 0.26, "spin_orbit_coupling_included": true, "bare_ionisation_energy_eV": 1.09, "bare_electron_affinity_eV": 0.73}, "film": {"formula": "AlF3", "space_group": "R-3c", "lattice_lengths_A": [4.795, 4.795, 12.48], "face": "(0001)", "cells_in_the_ending": 2, "outer_planes_before_relaxing": "F, Al at 1.0 Å, F₅ at 2.1 Å", "on_the_relaxed_bare_face": "each element's outermost atom lies at a depth of 0.0 Å for F and 1.6 Å for Al", "note": "The lattice lengths are the unstrained crystal's, and the bare levels the strained film's.", "hse06_gap_eV": 10.75, "r2scan_rvv10_gap_without_spin_orbit_coupling_eV": 9.22, "spin_orbit_coupling_included": false, "bare_ionisation_energy_eV": 14.0, "bare_electron_affinity_eV": 3.26}, "fit": "2 cells of AlF₃(0001) on 2 of BaAgSb(0001), with [11-20] along [2-1-10], in 40.6 Å² and 102 atoms; the film is strained by +1.0% and +1.0% in the plane and −0.7% along its normal", "values": {"valence_offset_eV": -8.34, "conduction_offset_eV": 2.05, "work_of_separation_J_per_m2": 1.1, "shortest_distance_across_A": 2.47, "interface_dipole_eV": 4.57, "alignment": "straddling (type I), with the lower conduction edge in BaAgSb and the higher valence edge in BaAgSb"}, "standard_errors": {}, "definitions": {"valence_offset_eV": "The film's valence edge less the substrate's.", "conduction_offset_eV": "The film's conduction edge less the substrate's.", "work_of_separation_J_per_m2": "The energy to part the interface into two relaxed slabs, with the film still strained.", "shortest_distance_across_A": "The shortest distance between an atom of the substrate and one of the film.", "interface_dipole_eV": "How far joining raises the film's levels against the substrate's, from where a common vacuum level puts them."}, "search": ["the learned potential PET-MAD, with D3's dispersion, relaxed 32 placings of 2 pairs of endings, and has a work of separation of 1.16 J/m² for this one", "BaAgSb(0001) is made neutral by a partly filled outer plane, and ends, before relaxing and in 2 cells of its face, in Ba, Ag₂Sb₂ at 2.3 Å", "AlF₃(0001) is made neutral by a partly filled outer plane, and ends, before relaxing and in 2 cells of its face, in F, Al at 1.0 Å, F₅ at 2.1 Å"], "other_endings": ["in the same DFT with AlF₃ ending in F₃, Al₂ at 1.0 Å, F₆ at 2.1 Å, which ranks 0.58 J/m² behind: valence offset −9.28 eV, conduction offset +1.11 eV, dipole +4.07 eV and work of separation 0.57 J/m², with a bare ionisation energy of 14.45 eV for AlF₃ and F–Ba nearest across (its joined cell's furthest atom, of F, moved 0.59 Å; less sure, for next to no gap in the joined cell and a rearranged bare slab)"], "bonding": "shortest distance across 2.47 Å (F–Ba, the film's atom first); contacts within 1.17 times their covalent radii and 0.7 Å of both atoms' shortest: F–Ba 12.3 per nm² at 2.47–2.95 Å, Al–Sb 2.5 per nm² at 2.60 Å", "structure": {"cell_A": [[-2.422, 4.195, 0.0], [-7.266, -4.195, 0.0], [0.0, 0.0, 57.6]], "symbols": "Ba Ag Sb Ag Sb Ba Ba Ag Sb Ag Sb Ba Ba Ag Sb Ag Sb Ba Ba Ag Sb Ag Sb Ba Ba Ag Sb Ag Sb Ba F Al F F F F F Al Al F F F F F F Al Al F F F F F F Al Al F F F F F F Al Al F F F F F F Al Al F F F F F F Al Al F F F F F F Al Al F F F F F F Al Al F F F F F Al F", "substrate_atoms": 30, "positions_from_the_learned_potential_A": [[-0.12, -0.07, 7.24], [-2.47, 1.37, 9.31], [-2.41, -1.39, 9.27], [-4.78, -2.76, 9.07], [-7.26, -1.4, 9.03], [-7.24, -4.18, 11.49], [-4.87, -0.01, 11.43], [-4.84, 2.8, 13.78], [-2.42, 1.4, 13.78], [-7.27, -1.4, 13.78], [-4.84, -2.8, 13.78], [0.0, 0.0, 16.08], [-4.84, 0.0, 16.08], [-2.42, 1.4, 18.38], [-4.84, 2.8, 18.38], [-4.84, -2.8, 18.38], [-7.27, -1.4, 18.38], [0.0, 0.0, 20.68], [-4.84, 0.0, 20.68], [-4.84, 2.8, 22.98], [-2.42, 1.4, 22.98], [-7.27, -1.4, 22.98], [-4.84, -2.8, 22.98], [-0.01, -0.0, 25.34], [-4.83, -0.0, 25.29], [-2.41, 1.37, 27.55], [-4.83, 2.76, 27.35], [-7.23, 1.4, 27.57], [-7.28, -1.4, 27.67], [-4.49, -0.08, 29.91], [-6.52, -1.27, 50.36], [-6.59, -1.25, 48.73], [-8.12, -1.0, 48.01], [-5.98, -2.64, 47.93], [-0.75, 0.03, 48.0], [-3.44, -0.72, 48.09], [-5.74, 0.04, 47.94], [-9.15, 0.11, 46.94], [-4.25, 0.01, 46.84], [-7.58, -2.94, 45.82], [-2.28, 2.91, 45.88], [-7.63, 0.36, 45.89], [-5.19, 1.22, 45.91], [-4.76, -1.34, 45.84], [-2.81, 0.46, 45.92], [-1.8, 1.52, 44.85], [-6.66, 1.45, 44.84], [-5.67, -2.45, 43.78], [-6.17, 0.06, 43.83], [-8.11, -1.59, 43.78], [-3.25, 1.79, 43.8], [-1.37, 0.08, 43.82], [-3.25, -1.63, 43.81], [-6.65, -1.32, 42.76], [-4.23, 2.88, 42.76], [-7.63, -0.21, 41.73], [-7.13, -2.72, 41.73], [-5.21, -1.02, 41.72], [-2.78, -0.21, 41.73], [-4.71, 1.48, 41.73], [-2.79, 3.17, 41.72], [-9.08, 0.08, 40.69], [-4.23, 0.08, 40.69], [-5.68, 0.37, 39.66], [-3.76, -1.32, 39.66], [-5.68, -3.01, 39.66], [-0.84, 0.37, 39.66], [-8.61, -1.32, 39.66], [-3.26, 1.19, 39.66], [-6.65, 1.48, 38.63], [-1.81, 1.48, 38.63], [-5.21, -1.61, 37.59], [-7.13, 0.08, 37.6], [-5.21, 1.77, 37.59], [-2.78, 2.59, 37.59], [-2.29, 0.08, 37.6], [-7.63, -2.42, 37.59], [-6.65, -1.32, 36.56], [-4.23, 2.88, 36.56], [-3.28, -0.9, 35.64], [-3.91, 1.55, 35.37], [-5.73, -0.21, 35.47], [-8.1, -1.05, 35.45], [-6.17, -2.72, 35.49], [-0.81, -0.22, 35.52], [-4.26, 0.02, 34.48], [-9.07, 0.08, 34.49], [-5.26, 0.74, 33.14], [-4.41, -1.55, 33.66], [-2.75, 0.34, 33.51], [-7.66, -3.04, 33.43], [-2.41, 2.91, 33.4], [-7.74, 0.34, 33.29], [-6.73, 1.51, 32.32], [-1.85, 1.51, 32.54], [-2.81, 1.14, 31.19], [-5.52, 2.27, 31.28], [-5.57, -1.79, 31.52], [-6.96, 0.3, 30.85], [-8.09, -1.81, 31.39], [-8.17, -0.72, 30.04], [-9.66, -0.02, 30.27]], "relaxed_positions_A": [[-0.12, -0.07, 7.24], [-2.47, 1.37, 9.31], [-2.41, -1.39, 9.27], [-4.78, -2.76, 9.07], [-7.26, -1.4, 9.03], [-7.24, -4.18, 11.49], [-4.87, -0.01, 11.43], [-4.84, 2.8, 13.78], [-2.42, 1.4, 13.78], [-7.27, -1.4, 13.78], [-4.84, -2.8, 13.78], [0.0, 0.0, 16.08], [-4.84, 0.0, 16.08], [-2.42, 1.4, 18.38], [-4.84, 2.8, 18.38], [-4.84, -2.8, 18.38], [-7.27, -1.4, 18.38], [0.0, 0.0, 20.68], [-4.84, 0.0, 20.68], [-4.84, 2.8, 22.98], [-2.42, 1.4, 22.98], [-7.27, -1.4, 22.98], [-4.84, -2.8, 22.98], [-0.01, -0.01, 25.3], [-4.83, -0.0, 25.26], [-2.41, 1.35, 27.53], [-4.81, 2.76, 27.37], [-7.23, 1.4, 27.6], [-7.28, -1.4, 27.69], [-4.5, -0.05, 29.83], [-6.5, -1.25, 50.34], [-6.57, -1.24, 48.71], [-8.1, -0.98, 47.99], [-5.96, -2.63, 47.91], [-0.72, 0.04, 47.98], [-3.41, -0.71, 48.07], [-5.72, 0.05, 47.92], [-9.13, 0.13, 46.92], [-4.22, 0.02, 46.82], [-7.56, -2.92, 45.8], [-2.26, 2.92, 45.86], [-7.61, 0.37, 45.87], [-5.16, 1.24, 45.89], [-4.74, -1.32, 45.82], [-2.79, 0.48, 45.9], [-1.78, 1.53, 44.83], [-6.64, 1.46, 44.81], [-5.65, -2.43, 43.76], [-6.14, 0.07, 43.81], [-8.09, -1.58, 43.76], [-3.23, 1.8, 43.78], [-1.35, 0.1, 43.8], [-3.23, -1.62, 43.79], [-6.63, -1.3, 42.74], [-4.21, 2.89, 42.74], [-7.61, -0.19, 41.7], [-7.11, -2.7, 41.71], [-5.19, -1.01, 41.7], [-2.76, -0.19, 41.7], [-4.69, 1.49, 41.71], [-2.77, 3.19, 41.7], [-9.05, 0.1, 40.67], [-4.21, 0.1, 40.67], [-5.66, 0.39, 39.64], [-3.74, -1.3, 39.64], [-5.66, -2.99, 39.64], [-0.82, 0.39, 39.64], [-8.58, -1.3, 39.64], [-3.23, 1.2, 39.64], [-6.63, 1.49, 38.61], [-1.79, 1.49, 38.61], [-5.18, -1.59, 37.57], [-7.11, 0.09, 37.58], [-5.19, 1.79, 37.57], [-2.76, 2.6, 37.57], [-2.26, 0.09, 37.58], [-7.61, -2.41, 37.57], [-6.63, -1.3, 36.54], [-4.21, 2.89, 36.54], [-3.26, -0.88, 35.65], [-3.89, 1.56, 35.38], [-5.7, -0.21, 35.47], [-8.07, -1.02, 35.47], [-6.17, -2.71, 35.49], [-0.79, -0.2, 35.52], [-4.23, 0.04, 34.45], [-9.05, 0.1, 34.46], [-5.24, 0.75, 33.14], [-4.37, -1.55, 33.67], [-2.71, 0.35, 33.53], [-7.65, -3.03, 33.42], [-2.36, 2.91, 33.41], [-7.71, 0.36, 33.3], [-6.72, 1.53, 32.29], [-1.83, 1.51, 32.5], [-2.87, 1.17, 31.22], [-5.52, 2.31, 31.28], [-5.57, -1.76, 31.55], [-6.97, 0.32, 30.87], [-8.08, -1.82, 31.35], [-8.19, -0.68, 30.02], [-9.67, -0.01, 30.4]], "largest_force_eV_per_A": 0.058}, "notes_on_the_results": {"warnings": ["BaAgSb's bare levels, and so the dipole, are those of its partly filled plane, and may be far from a real surface's. So may the line-up, where the crystals hardly bond.", "AlF₃'s bare levels, and so the dipole, are those of its partly filled plane, and may be far from a real surface's. So may the line-up, where the crystals hardly bond.", "The joined cell has rearranged, moving an atom of F in AlF₃ by 2.3 Å, and another search could end elsewhere.", "The crystals have begun to react or mix, and the values include that. These atoms have lost at least half of their shortest bonds to their own crystal, and are bonded to the other: 1 F of AlF₃ (from Al to Ba).", "Alone, the slab of AlF₃ has rearranged, moving an atom of F by 1.9 Å. Its bare levels are that slab's, and the work is measured against it."]}, "run_times": ["structure search with the learned potential PET-MAD and D3 (102 atoms): 545 s on 16 vCPUs (AMD EPYC).", "r²SCAN+rVV10 potentials and edges of a bulk crystal in our DFT code, 2 runs (6 to 8 atoms): 6 to 9 s each on 16 vCPUs (AMD EPYC).", "HSE06 band edges of a bulk crystal in our DFT code, 2 runs (6 to 8 atoms): 10 to 11 s each on 16 vCPUs (AMD EPYC, Intel Xeon).", "r²SCAN+rVV10 relaxation of a slab in our DFT code, 5 runs (30 to 102 atoms): 57 to 1,385 s each on 16 vCPUs (Intel Xeon).", "r²SCAN+rVV10 single point of a slab in our DFT code, 5 runs (30 to 102 atoms): 46 to 249 s each on 16 vCPUs (Intel Xeon)."]}